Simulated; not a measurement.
{"formula": "MnNi9In2", "space_group": "P4/mmm", "property": "plasma frequency and Fermi velocity", "method": {"name": "r²SCAN", "program": "The DFT code and BoltzTraP2 26.3.1", "known_error": "In our tests on 28 metals, its plasma frequencies missed the measured ones by 13% in the median and were mostly too high, most of all in the magnets Fe and FeSn, at 1.7 and 2.6 times the measured."}, "notes": ["BoltzTraP2 interpolated the bands from 889 irreducible k-points. The sums over the Fermi surface are at 300 K, without spin–orbit coupling. The plasma frequency is Drude's, unscreened. All electrons are taken to have one mean free path λ, which isn't calculated. Correlations that make electrons heavier are left out.", "These are the figures of the magnetic order that is given, and can change much with that order.", "The remaining notes are on the crystal's structure and ground state.", "r²SCAN can give a metal moments that are too large, or that the real one lacks, and can choose the wrong order."], "values": {"plasma_frequency_eV": 4.62, "rms_fermi_velocity_1e5_m_per_s": 3.95, "resistivity_times_mean_free_path_1e-16_ohm_m2": 10.8, "lowest_plasma_frequency_eV": 4.33, "highest_plasma_frequency_eV": 4.76, "resistivity_times_mean_free_path_along_best_axis_1e-16_ohm_m2": 9.97, "resistivity_times_mean_free_path_along_worst_axis_1e-16_ohm_m2": 13.1, "spin_polarisation_of_current_percent": 50}, "structure": {"cell": {"a": 3.659, "c": 10.89}, "sites": [["Mn", "1a", 0, 0, 0], ["Ni", "1c", 0.5, 0.5, 0], ["Ni", "2e", 0, 0.5, 0.5], ["Ni", "2h", 0.5, 0.5, 0.3294], ["Ni", "4i", 0, 0.5, 0.1554], ["In", "2g", 0, 0, 0.3281]], "relaxed_in": "r²SCAN", "starting_structure": "a guess, made by putting other elements into a known structure and scaling its cell"}, "ground_state": {"method": "r²SCAN", "program": "dft", "energy_above_hull_meV_per_atom": 57, "magnetic_order": "ferromagnetic"}, "notes_on_the_results": {"notes": ["The plasma frequency is 4.76 eV in the ab plane and 4.33 along c, with a root mean square of 4.62.", "The resistivity times λ is 9.97 × 10⁻¹⁶ Ω m² in the ab plane and 13.1 along c, with a harmonic mean of 10.8.", "The mean plasma frequency is 4.00 eV for the majority spin and 2.32 eV for the minority spin, which add in squares. In these sums the two spins have 0.20 and 0.43 states per eV and atom, with root-mean-square velocities of 6.05 and 2.40 × 10⁵ m/s. With one relaxation time, the current's spin polarisation is 50%, in favour of the majority spin."]}, "run_times": {"this_property": ["r²SCAN single point with band energies, 9 runs (12 atoms, 588 k-points, spin-polarised): from 15 s (bands at 60 k-points) to 47 s (bands at 320 k-points) on 16 vCPUs, summing to 4.0 min.", "BoltzTraP2, band interpolation and Boltzmann transport, 4 runs (12 atoms): from 15 s (24 bands, 140 irreducible k-points) to 23 s (24 bands, 889 irreducible k-points) on 4 vCPUs (Intel Xeon), summing to 77 s.", "Together these used 70 vCPU-minutes."]}}